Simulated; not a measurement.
{"material": "Pnma Sb₂Se₃(100) on Pbam PbZrO₃(100)", "family": "junctions of semiconductors and insulators", "design": {"substrate": "PbZrO3", "film": "Sb2Se3", "fit": 1}, "method": "One abrupt interface between two stoichiometric slabs in vacuum, at 0 K, with the film strained to the substrate. Indices are on the axes of each space group's standard setting. Each crystal was relaxed beforehand in r²SCAN+rVV10 in VASP. The learned potential PET-MAD ranked its faces and endings, and with D3 chose the arrangement, and but for magnetic metals and some other magnets set the film's thinning and inner displacements and each slab's far face, which DFT holds as they are. r²SCAN+rVV10 in our DFT code (PAW, 480 eV, dipole correction) relaxed up to 6 Å on each side of the interface, and the same atoms of each slab alone, for up to three pairs of endings. The values are those of the pair with the highest work of separation less the cost of its two cuts, which is the potential's less what the bare slabs gain in DFT. Band edges are those of the unstrained bulk crystals in HSE06, plus any spin–orbit shift from r²SCAN in VASP, lined up by the atoms' potentials in each slab's middle, and followed to the interface along any field there.", "check_against_measurements": {"summary": "The valence offsets were compared with published measurements on 103 pairs, whatever face was measured, and the conduction offsets on 40, many of them derived from measured gaps. They were 0.91 and 0.93 eV off (root mean square). Half of the valence offsets were within 0.38 eV, but 19 missed by over 1 eV, and the worst by 3.9 eV. Sorted afterwards, those with a face that is said to be made neutral by a partly filled plane, or with a warning of a field, did no better than predicting no change, and those with a gap of over 6 eV were about 1.2 eV off. The work and the dipole are unchecked. About a fifth of the library was added after this comparison: most of its magnets, ordered alloys and semimetals, every crystal of over 24 atoms, and those with Pr, Nd or a noble gas.", "properties": {"valence offset": {"bar": "missed, with a mean error in a change of 0.92 eV, against a bar of 0.35 and 1.76 for predicting no change", "least_change_taken_as_resolved": "0.95 eV"}, "conduction offset": {"bar": "missed, with a mean error in a change of 0.70 eV, against a bar of 0.35 and 1.42 for predicting no change", "least_change_taken_as_resolved": "0.95 eV"}}}, "warnings": ["Only those faces of PbZrO₃ that have small cells were tried, so it may have one of lower energy.", "Nothing tests how far the two crystals would react in time, or whether this interface could be grown. Other faces, endings or oxygen contents can give very different values."], "caution": "Some of these results are doubtful; see the notes after them.", "substrate": {"formula": "PbZrO3", "space_group": "Pbam", "lattice_lengths_A": [5.88, 11.804, 8.193], "face": "(100)", "cells_in_the_ending": 1, "outer_planes_before_relaxing": "O₂, Pb₂Zr₂ at 0.4 Å, O₆ at 1.7 Å, O₂ at 1.9 Å (the cut goes through a plane of Pb₃Zr₄O₃, and leaves it partly filled, with Pb₂Zr₂O)", "on_the_relaxed_bare_face": "each element's outermost atom lies at a depth of 0.0 Å for O, 0.6 Å for Zr and 0.8 Å for Pb", "hse06_gap_eV": 3.53, "r2scan_rvv10_gap_without_spin_orbit_coupling_eV": 3.12, "spin_orbit_coupling_included": true, "bare_ionisation_energy_eV": 5.57, "bare_electron_affinity_eV": 2.04}, "film": {"formula": "Sb2Se3", "space_group": "Pnma", "lattice_lengths_A": [11.993, 3.991, 11.636], "face": "(100)", "cells_in_the_ending": 1, "outer_planes_before_relaxing": "Se, SbSe at 0.9 Å, SbSe at 2.0 Å, SbSe at 3.0 Å", "on_the_relaxed_bare_face": "each element's outermost atom lies at a depth of 0.0 Å for Se and 0.8 Å for Sb", "note": "The lattice lengths are the unstrained crystal's, and the bare levels the strained film's.", "hse06_gap_eV": 1.34, "r2scan_rvv10_gap_without_spin_orbit_coupling_eV": 1.12, "spin_orbit_coupling_included": true, "bare_ionisation_energy_eV": 5.52, "bare_electron_affinity_eV": 4.18}, "fit": "2 cells of Sb₂Se₃(100) on 1 of PbZrO₃(100), with [010] along [001], in 96.7 Å² and 220 atoms; the film is strained by +2.6% and +1.5% in the plane and −1.6% along its normal", "values": {"valence_offset_eV": 0.68, "conduction_offset_eV": -1.52, "work_of_separation_J_per_m2": 0.62, "shortest_distance_across_A": 1.97, "interface_dipole_eV": 0.63, "alignment": "straddling (type I), with the lower conduction edge in Sb₂Se₃ and the higher valence edge in Sb₂Se₃"}, "standard_errors": {}, "definitions": {"valence_offset_eV": "The film's valence edge less the substrate's.", "conduction_offset_eV": "The film's conduction edge less the substrate's.", "work_of_separation_J_per_m2": "The energy to part the interface into two relaxed slabs, with the film still strained.", "shortest_distance_across_A": "The shortest distance between an atom of the substrate and one of the film.", "interface_dipole_eV": "How far joining raises the film's levels against the substrate's, from where a common vacuum level puts them."}, "search": ["the learned potential PET-MAD, with D3's dispersion, relaxed 32 placings of 2 pairs of endings, and has a work of separation of 0.67 J/m² for this one", "PbZrO₃ ends, before relaxing and in one cell of its face, in O₂, Pb₂Zr₂ at 0.4 Å, O₆ at 1.7 Å, O₂ at 1.9 Å (the cut goes through a plane of Pb₃Zr₄O₃, and leaves it partly filled, with Pb₂Zr₂O)", "Sb₂Se₃ ends, before relaxing and in one cell of its face, in Se, SbSe at 0.9 Å, SbSe at 2.0 Å, SbSe at 3.0 Å"], "other_endings": ["in the same DFT with PbZrO₃ ending in PbO₂, PbZr₂ at 0.4 Å, O₆ at 1.7 Å, O₂ at 1.9 Å (the cut goes through a plane of Pb₂Zr₄O₂, and leaves it partly filled, with PbZr₂O₂), which ranks 0.11 J/m² behind: valence offset +0.77 eV, conduction offset −1.43 eV, dipole +0.75 eV and work of separation 0.50 J/m², with a bare ionisation energy of 5.54 eV for PbZrO₃ and Sb–O nearest across (its joined cell's furthest atom, of Sb, moved 1.12 Å)"], "bonding": "shortest distance across 1.97 Å (Sb–O, the film's atom first); contacts within 1.17 times their covalent radii and 0.7 Å of both atoms' shortest: Sb–O 1.0 per nm² at 1.97 Å, Se–Pb 2.1 per nm² at 3.02–3.06 Å", "structure": {"cell_A": [[8.193, 0.0, 0.0], [0.0, 11.804, 0.0], [0.0, 0.0, 60.48]], "symbols": "O O Zr Zr Pb Pb O O O O O O O O O Pb Pb O Zr Zr Zr Zr O Pb Pb O O O O O O O O O O Pb Pb O Zr Zr Zr Zr O Pb Pb O O O O O O O O O O Pb Pb O Zr Zr Zr Zr O Pb Pb O O O O O O O O O O Pb Pb O Zr Zr Zr Zr O Pb Pb O O O O O O O O O O Pb Pb O Zr Zr Zr Zr O Pb Pb O O O O O O O O O O Pb Pb O Zr Zr Zr Zr O Pb Pb O O O O O O O O O Pb Pb Zr Zr O O Se Sb Se Se Sb Sb Se Se Sb Se Se Sb Se Se Sb Sb Se Se Sb Se Se Sb Se Se Sb Sb Se Se Sb Se Se Sb Se Se Sb Sb Se Se Sb Se Se Sb Se Se Sb Sb Se Se Sb Se Se Sb Se Se Sb Sb Se Se Sb Se Se Sb Se Se Sb Sb Se Se Sb Se Se Sb Se Se Sb Sb Se Se Sb Se", "substrate_atoms": 140, "positions_from_the_learned_potential_A": [[0.01, 1.43, 7.88], [4.1, 1.38, 7.95], [2.07, 1.3, 8.5], [6.13, 1.26, 8.49], [8.16, 4.05, 8.64], [4.18, 4.57, 8.7], [1.9, 2.95, 9.51], [6.3, 2.93, 9.46], [5.84, 5.67, 9.66], [2.52, 5.72, 9.68], [6.1, 11.78, 9.86], [2.06, 11.71, 9.77], [6.6, 8.8, 9.97], [1.73, 8.58, 10.19], [0.02, 4.57, 10.86], [3.66, 7.38, 10.83], [8.13, 7.49, 9.35], [4.12, 3.99, 11.08], [6.16, 10.19, 11.25], [1.99, 10.26, 11.27], [6.13, 4.52, 11.33], [2.07, 4.44, 11.31], [4.07, 9.98, 11.42], [8.17, 1.46, 11.58], [4.15, 1.39, 11.62], [8.19, 10.74, 11.69], [6.38, 2.8, 12.53], [1.81, 2.85, 12.58], [2.43, 0.03, 12.74], [5.75, 0.02, 12.75], [2.3, 5.98, 12.62], [5.98, 5.85, 12.79], [1.86, 9.05, 13.03], [6.35, 9.03, 13.0], [0.0, 1.11, 13.92], [4.1, 10.35, 13.93], [0.0, 10.28, 13.98], [4.1, 1.86, 14.06], [2.05, 7.37, 14.16], [6.14, 7.37, 14.16], [2.05, 1.47, 14.26], [6.14, 1.47, 14.26], [4.1, 7.76, 14.37], [0.0, 4.38, 14.45], [4.1, 4.45, 14.5], [0.0, 7.01, 14.51], [1.79, 3.09, 15.5], [6.41, 3.09, 15.5], [5.75, 5.9, 15.68], [2.44, 5.9, 15.68], [5.96, 0.0, 15.68], [2.23, 0.0, 15.68], [6.41, 8.72, 15.87], [1.79, 8.72, 15.87], [0.0, 4.79, 16.86], [4.1, 7.35, 16.87], [0.0, 7.42, 16.92], [4.1, 4.04, 17.0], [6.14, 10.34, 17.1], [2.05, 10.34, 17.1], [6.14, 4.43, 17.2], [2.05, 4.43, 17.2], [4.1, 9.95, 17.31], [0.0, 1.52, 17.39], [4.1, 1.45, 17.44], [0.0, 10.69, 17.45], [6.41, 2.82, 18.44], [1.79, 2.82, 18.44], [2.44, 0.0, 18.62], [5.75, 0.0, 18.62], [2.23, 5.9, 18.62], [5.96, 5.9, 18.62], [1.79, 8.99, 18.81], [6.41, 8.99, 18.81], [0.0, 1.11, 19.8], [4.1, 10.35, 19.81], [0.0, 10.28, 19.86], [4.1, 1.86, 19.94], [2.05, 7.37, 20.05], [6.14, 7.37, 20.05], [2.05, 1.47, 20.15], [6.14, 1.47, 20.15], [4.1, 7.76, 20.25], [0.0, 4.38, 20.33], [4.1, 4.45, 20.38], [0.0, 7.01, 20.39], [1.79, 3.09, 21.38], [6.41, 3.09, 21.38], [5.75, 5.9, 21.57], [2.44, 5.9, 21.57], [5.96, 0.0, 21.57], [2.23, 0.0, 21.57], [6.41, 8.72, 21.75], [1.79, 8.72, 21.75], [0.0, 4.79, 22.74], [4.1, 7.35, 22.75], [0.0, 7.42, 22.8], [4.1, 4.04, 22.88], [6.14, 10.34, 22.99], [2.05, 10.34, 22.99], [6.14, 4.43, 23.09], [2.05, 4.43, 23.09], [4.1, 9.95, 23.19], [8.19, 1.52, 23.38], [3.94, 1.48, 23.4], [0.01, 10.62, 23.32], [6.47, 2.97, 24.53], [1.84, 2.78, 24.29], [2.4, 0.02, 24.51], [5.79, 0.05, 24.49], [2.18, 5.9, 24.49], [6.09, 5.99, 24.39], [1.95, 9.08, 24.71], [6.32, 9.08, 24.71], [8.17, 1.13, 25.69], [4.04, 10.22, 25.64], [8.19, 10.13, 25.73], [4.07, 1.8, 25.89], [2.06, 7.34, 25.87], [6.11, 7.34, 25.88], [1.98, 1.42, 26.14], [6.08, 1.38, 26.03], [4.12, 7.67, 26.01], [7.88, 4.34, 26.36], [3.57, 4.31, 26.76], [0.04, 7.58, 26.1], [1.77, 3.09, 27.2], [6.49, 2.88, 27.52], [6.44, 5.99, 27.38], [2.22, 6.1, 27.48], [6.06, 11.79, 27.54], [2.13, 0.0, 27.61], [6.22, 8.8, 27.65], [2.13, 8.84, 27.64], [3.92, 7.37, 28.61], [8.06, 7.27, 28.48], [6.16, 10.33, 28.81], [2.07, 10.33, 28.86], [4.13, 10.15, 29.33], [0.01, 10.24, 29.31], [6.35, 10.29, 52.6], [0.21, 8.59, 51.79], [0.21, 1.52, 51.79], [6.35, 6.51, 50.72], [6.35, 0.32, 50.57], [0.2, 4.27, 49.72], [0.21, 9.51, 49.4], [6.35, 2.84, 48.64], [6.34, 7.62, 48.39], [0.2, 5.82, 47.59], [6.35, 11.72, 46.64], [0.2, 1.7, 45.88], [0.2, 8.75, 45.66], [6.35, 3.64, 44.82], [6.35, 10.09, 44.53], [0.2, 5.99, 43.79], [0.2, 0.65, 43.51], [6.35, 7.34, 42.67], [6.35, 2.59, 42.45], [0.2, 4.36, 41.68], [6.35, 10.27, 40.73], [0.21, 8.49, 39.97], [0.21, 1.42, 39.75], [6.35, 6.54, 38.92], [6.35, 0.1, 38.61], [0.21, 4.2, 37.89], [0.21, 9.53, 37.59], [6.35, 2.84, 36.77], [6.35, 7.6, 36.55], [0.2, 5.82, 35.78], [6.13, 0.03, 34.72], [8.09, 1.99, 33.83], [0.06, 8.98, 33.87], [6.27, 3.62, 32.7], [6.27, 10.15, 32.67], [8.01, 5.53, 32.11], [0.09, 0.53, 31.66], [6.17, 7.35, 31.05], [6.36, 2.68, 29.5], [0.17, 4.41, 29.73], [2.26, 10.29, 52.6], [4.3, 8.59, 51.79], [4.3, 1.52, 51.79], [2.26, 6.51, 50.72], [2.26, 0.32, 50.57], [4.3, 4.27, 49.72], [4.31, 9.51, 49.4], [2.25, 2.84, 48.64], [2.24, 7.62, 48.39], [4.3, 5.82, 47.59], [2.25, 11.72, 46.64], [4.3, 1.7, 45.88], [4.3, 8.75, 45.66], [2.25, 3.64, 44.82], [2.25, 10.09, 44.53], [4.3, 5.99, 43.79], [4.3, 0.65, 43.51], [2.25, 7.34, 42.67], [2.25, 2.59, 42.45], [4.3, 4.36, 41.68], [2.25, 10.27, 40.73], [4.31, 8.49, 39.97], [4.3, 1.42, 39.75], [2.25, 6.54, 38.92], [2.25, 0.1, 38.61], [4.31, 4.2, 37.89], [4.3, 9.53, 37.59], [2.26, 2.84, 36.77], [2.25, 7.6, 36.55], [4.3, 5.82, 35.78], [2.17, 0.02, 34.83], [4.07, 1.68, 34.04], [4.21, 8.88, 33.89], [2.07, 3.63, 32.78], [1.94, 10.44, 32.64], [4.03, 6.67, 32.43], [4.14, 0.7, 31.61], [2.09, 7.51, 30.96], [2.36, 2.47, 30.47], [4.25, 4.26, 29.72]], "relaxed_positions_A": [[0.01, 1.43, 7.88], [4.1, 1.38, 7.95], [2.07, 1.3, 8.5], [6.13, 1.26, 8.49], [8.16, 4.05, 8.64], [4.18, 4.57, 8.7], [1.9, 2.95, 9.51], [6.3, 2.93, 9.46], [5.84, 5.67, 9.66], [2.52, 5.72, 9.68], [6.1, 11.78, 9.86], [2.06, 11.71, 9.77], [6.6, 8.8, 9.97], [1.73, 8.58, 10.19], [0.02, 4.57, 10.86], [3.66, 7.38, 10.83], [8.13, 7.49, 9.35], [4.12, 3.99, 11.08], [6.16, 10.19, 11.25], [1.99, 10.26, 11.27], [6.13, 4.52, 11.33], [2.07, 4.44, 11.31], [4.07, 9.98, 11.42], [8.17, 1.46, 11.58], [4.15, 1.39, 11.62], [8.19, 10.74, 11.69], [6.38, 2.8, 12.53], [1.81, 2.85, 12.58], [2.43, 0.03, 12.74], [5.75, 0.02, 12.75], [2.3, 5.98, 12.62], [5.98, 5.85, 12.79], [1.86, 9.05, 13.03], [6.35, 9.03, 13.0], [0.0, 1.11, 13.92], [4.1, 10.35, 13.93], [0.0, 10.28, 13.98], [4.1, 1.86, 14.06], [2.05, 7.37, 14.16], [6.14, 7.37, 14.16], [2.05, 1.47, 14.26], [6.14, 1.47, 14.26], [4.1, 7.76, 14.37], [0.0, 4.38, 14.45], [4.1, 4.45, 14.5], [0.0, 7.01, 14.51], [1.79, 3.09, 15.5], [6.41, 3.09, 15.5], [5.75, 5.9, 15.68], [2.44, 5.9, 15.68], [5.96, 0.0, 15.68], [2.23, 0.0, 15.68], [6.41, 8.72, 15.87], [1.79, 8.72, 15.87], [0.0, 4.79, 16.86], [4.1, 7.35, 16.87], [0.0, 7.42, 16.92], [4.1, 4.04, 17.0], [6.14, 10.34, 17.1], [2.05, 10.34, 17.1], [6.14, 4.43, 17.2], [2.05, 4.43, 17.2], [4.1, 9.95, 17.31], [0.0, 1.52, 17.39], [4.1, 1.45, 17.44], [0.0, 10.69, 17.45], [6.41, 2.82, 18.44], [1.79, 2.82, 18.44], [2.44, 0.0, 18.62], [5.75, 0.0, 18.62], [2.23, 5.9, 18.62], [5.96, 5.9, 18.62], [1.79, 8.99, 18.81], [6.41, 8.99, 18.81], [0.0, 1.11, 19.8], [4.1, 10.35, 19.81], [0.0, 10.28, 19.86], [4.1, 1.86, 19.94], [2.05, 7.37, 20.05], [6.14, 7.37, 20.05], [2.05, 1.47, 20.15], [6.14, 1.47, 20.15], [4.1, 7.76, 20.25], [0.0, 4.38, 20.33], [4.1, 4.45, 20.38], [0.0, 7.01, 20.39], [1.79, 3.09, 21.38], [6.41, 3.09, 21.38], [5.75, 5.9, 21.57], [2.44, 5.9, 21.57], [5.96, 0.0, 21.57], [2.23, 0.0, 21.57], [6.41, 8.72, 21.75], [1.79, 8.72, 21.75], [0.0, 4.79, 22.74], [4.1, 7.35, 22.75], [0.0, 7.42, 22.8], [4.1, 4.04, 22.88], [6.14, 10.34, 22.99], [2.05, 10.34, 22.99], [6.14, 4.43, 23.09], [2.05, 4.43, 23.09], [4.1, 9.95, 23.19], [8.2, 1.52, 23.36], [3.95, 1.47, 23.38], [0.0, 10.62, 23.35], [6.48, 2.98, 24.54], [1.83, 2.78, 24.29], [2.41, 0.02, 24.51], [5.78, 0.06, 24.5], [2.18, 5.88, 24.52], [6.09, 6.0, 24.39], [1.96, 9.09, 24.73], [6.31, 9.08, 24.73], [8.17, 1.12, 25.68], [4.04, 10.24, 25.63], [8.18, 10.17, 25.73], [4.07, 1.83, 25.89], [2.05, 7.35, 25.86], [6.11, 7.34, 25.88], [1.98, 1.44, 26.12], [6.08, 1.4, 26.01], [4.11, 7.67, 26.06], [7.9, 4.36, 26.32], [3.54, 4.35, 26.73], [0.03, 7.6, 26.12], [1.74, 3.12, 27.17], [6.52, 2.9, 27.51], [6.46, 6.01, 27.38], [2.18, 6.13, 27.5], [6.05, 11.82, 27.54], [2.13, 0.03, 27.61], [6.21, 8.82, 27.68], [2.12, 8.87, 27.66], [3.92, 7.43, 28.58], [8.07, 7.29, 28.47], [6.15, 10.37, 28.82], [2.06, 10.36, 28.86], [4.12, 10.17, 29.36], [0.01, 10.28, 29.35], [6.32, 10.28, 52.62], [0.17, 8.58, 51.81], [0.17, 1.52, 51.82], [6.32, 6.5, 50.74], [6.31, 0.32, 50.59], [0.17, 4.26, 49.75], [0.18, 9.51, 49.43], [6.31, 2.84, 48.67], [6.3, 7.61, 48.41], [0.17, 5.81, 47.61], [6.31, 11.71, 46.67], [0.16, 1.69, 45.9], [0.17, 8.75, 45.68], [6.31, 3.63, 44.85], [6.31, 10.08, 44.55], [0.16, 5.98, 43.82], [0.16, 0.65, 43.53], [6.31, 7.33, 42.7], [6.31, 2.58, 42.48], [0.17, 4.36, 41.71], [6.31, 10.26, 40.75], [0.17, 8.48, 40.0], [0.17, 1.42, 39.78], [6.31, 6.54, 38.94], [6.31, 0.09, 38.64], [0.17, 4.19, 37.92], [0.17, 9.52, 37.62], [6.32, 2.84, 36.8], [6.31, 7.59, 36.57], [0.17, 5.81, 35.81], [6.13, 0.01, 34.77], [8.1, 1.97, 33.89], [0.07, 8.92, 33.92], [6.27, 3.57, 32.72], [6.3, 10.14, 32.73], [8.01, 5.5, 32.13], [0.09, 0.49, 31.74], [6.17, 7.31, 31.09], [6.38, 2.68, 29.47], [0.2, 4.42, 29.75], [2.22, 10.28, 52.62], [4.27, 8.58, 51.81], [4.27, 1.52, 51.82], [2.22, 6.5, 50.74], [2.22, 0.32, 50.59], [4.26, 4.26, 49.75], [4.27, 9.51, 49.43], [2.21, 2.84, 48.67], [2.2, 7.61, 48.41], [4.26, 5.81, 47.61], [2.21, 11.71, 46.67], [4.26, 1.69, 45.9], [4.26, 8.75, 45.68], [2.21, 3.63, 44.85], [2.22, 10.08, 44.55], [4.26, 5.98, 43.82], [4.26, 0.65, 43.53], [2.21, 7.33, 42.7], [2.21, 2.58, 42.48], [4.26, 4.36, 41.71], [2.22, 10.26, 40.75], [4.27, 8.48, 40.0], [4.26, 1.42, 39.78], [2.22, 6.54, 38.94], [2.21, 0.09, 38.64], [4.27, 4.19, 37.92], [4.26, 9.52, 37.62], [2.22, 2.84, 36.8], [2.21, 7.59, 36.57], [4.26, 5.81, 35.81], [2.17, -0.04, 34.91], [4.05, 1.65, 34.11], [4.22, 8.86, 33.95], [2.09, 3.59, 32.83], [1.95, 10.38, 32.7], [4.03, 6.65, 32.45], [4.14, 0.68, 31.69], [2.1, 7.5, 31.0], [2.37, 2.45, 30.51], [4.25, 4.22, 29.7]], "largest_force_eV_per_A": 0.056}, "notes_on_the_results": {"warnings": ["PbZrO₃'s bare levels, and so the dipole, are those of its partly filled plane, and may be far from a real surface's. So may the line-up, where the crystals hardly bond.", "The joined cell has rearranged, moving an atom of Sb in Sb₂Se₃ by 1.2 Å, and another search could end elsewhere."]}, "run_times": ["structure search with the learned potential PET-MAD and D3 (220 atoms): 718 s on 16 vCPUs (AMD EPYC).", "r²SCAN+rVV10 potentials and edges of a bulk crystal in our DFT code, 2 runs (20 to 40 atoms): 16 to 27 s each on 16 vCPUs (AMD EPYC, Intel Xeon).", "HSE06 band edges of a bulk crystal in our DFT code (40 atoms): 50 s on 60 vCPUs (AMD EPYC).", "HSE06 band edges of a bulk crystal in our DFT code (20 atoms): 43 s on 16 vCPUs (AMD EPYC).", "r²SCAN+rVV10 relaxation of a slab in our DFT code, 5 runs (80 to 220 atoms): 81 to 3,172 s each on 16 vCPUs (AMD EPYC, Intel Xeon).", "r²SCAN+rVV10 single point of a slab in our DFT code, 5 runs (80 to 220 atoms): 45 to 609 s each on 16 vCPUs (AMD EPYC, Intel Xeon)."]}